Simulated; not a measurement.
{"formula": "LiSb4F13", "space_group": "I-4", "property": "orbital make-up of the electronic states", "method": {"name": "r²SCAN, with Löwdin's projections of the states", "program": "our DFT code", "known_error": "In our tests on 61 crystals, our DFT code and VASP agreed within 0.05 eV on a centre and 1 point on a share nine times in ten, but another choice of orbitals often changes a share by 10 to 60% of itself, and typically moves a centre by 0.1 eV, or by 0.3 for an early metal's d and 0.7 for a metal's p."}, "notes": ["Our DFT code projects the states on free atoms' orbitals, made orthogonal by Löwdin's method, and our own script averages over energy, so counts and shares are approximate.", "A shell's centre is the mean energy of the middle 80% of its filled states, over all its element's atoms, and its marks are the means around their 10% and 90% points. Its count includes its share of the bonds, so a formally empty shell has one too.", "What a shell has below the lowest energy that is counted, as in the 2s bands of N, O and F, is left out, so its count can be short.", "Energies are from the valence-band top, and states are counted down to −12 eV, or −17 for Sb 5s. A shell may have gaps between its marks, so its centre is a mean and needn't be a level. Weight in a distant band can pull a mark far out, and the centre too.", "The shares of the highest filled and the lowest empty state are means over any states that are degenerate with them. Those within 0.3 eV can differ, since a flatter band nearby can outweigh that state.", "The rest of the states lies in shells that aren't named, such as most elements' outer s, or in no orbital, as between the atoms. Most metals' empty p shells aren't projected on, so their neighbours' counts and shares take in part of that weight.", "These states are calculated without spin–orbit coupling, which would split Sb 5p.", "The remaining notes are on the crystal's structure and ground state.", "The gap of a halide in r²SCAN is typically 25 to 35% too narrow, by our tests."], "values": {"filled_shells": {"Sb 5s": {"electrons_per_atom": 1.7, "centre_eV": -4.84, "lower_mark_eV": -8.3, "upper_mark_eV": -0.2}, "Sb 5p": {"electrons_per_atom": 1.1, "centre_eV": -3.66, "lower_mark_eV": -5.1, "upper_mark_eV": -0.3}, "F 2p": {"electrons_per_atom": 5.6, "centre_eV": -3.23, "lower_mark_eV": -5.4, "upper_mark_eV": -1.8}}, "shares_within_0.3_eV_of_the_valence_band_top_percent": {"F 2p": 51, "Sb 5s": 34, "Sb 5p": 13, "the rest": 1}, "shares_within_0.3_eV_of_the_conduction_band_bottom_percent": {"Sb 5p": 75, "F 2p": 12, "Sb 5s": 1, "the rest": 13}, "shares_of_the_highest_filled_state_percent": {"F 2p": 49, "Sb 5s": 35, "Sb 5p": 15, "the rest": 2}, "shares_of_the_lowest_empty_state_percent": {"Sb 5p": 75, "F 2p": 11, "the rest": 14}}, "structure": {"cell": {"a": 9.762, "c": 5.544}, "sites": [["Li", "2a", 0, 0, 0], ["Sb", "8g", 0.0301, 0.2841, 0.4957], ["F", "2c", 0, 0.5, 0.25], ["F", "8g", 0.0553, 0.8595, 0.7077], ["F", "8g", 0.106, 0.3711, 0.8932], ["F", "8g", 0.0949, 0.7847, 0.247]], "relaxed_in": "r²SCAN", "starting_structure": "a guess, made by putting other elements into another crystal's structure, and relaxing or resizing it with learned potentials"}, "ground_state": {"method": "r²SCAN", "program": "our DFT code", "energy_above_hull_meV_per_atom": 34, "magnetic_order": "none"}, "run_times": {"this_property": ["Our DFT code, r²SCAN single point with density of states (18 atoms, 5×5×5 k-mesh, 12×12×12 k-mesh for the density of states): 34 s on 16 vCPUs (AMD EPYC)."]}}